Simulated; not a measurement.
{"formula": "CsPaAt6", "space_group": "R-3m", "property": "orbital make-up of the electronic states", "method": {"name": "r²SCAN+rVV10, with Löwdin's projections of the states", "program": "our DFT code", "known_error": "In our tests on 61 crystals, our DFT code and VASP agreed within 0.05 eV on a centre and 1 point on a share nine times in ten, but another choice of orbitals often changes a share by 10 to 60% of itself, and typically moves a centre by 0.1 eV, or by 0.3 for an early metal's d and 0.7 for a metal's p."}, "notes": ["Our DFT code projects the states on free atoms' orbitals, made orthogonal by Löwdin's method, and our own script averages over energy, so counts and shares are approximate.", "A shell's centre is the mean energy of the middle 80% of its filled states, over all its element's atoms, and its marks are the means around their 10% and 90% points. Its count includes its share of the bonds, so a formally empty shell has one too.", "Energies are from the valence-band top, and states are counted down to −12 eV, or −17 for Cs 5p, Pa 6d and At 6p. A shell may have gaps between its marks, so its centre is a mean and needn't be a level. Weight in a distant band can pull a mark far out, and the centre too.", "In reality the 5f states of Pa are much changed by spin–orbit coupling and by correlation, which are left out, so their figures are only a rough guide.", "The shares of the highest filled and the lowest empty state are means over any states that are degenerate with them. Those within 0.3 eV can differ, since a flatter band nearby can outweigh that state.", "The rest of the states lies in shells that aren't named, such as most elements' outer s, or in no orbital, as between the atoms. Most metals' empty p shells aren't projected on, so their neighbours' counts and shares take in part of that weight.", "The empty d shell of Cs isn't projected on, so the other atoms' shares take in part of that weight.", "The d shell of Pa is wide enough to take in part of the neighbours' states, so its weight in the filled states can be too high.", "These states are calculated without spin–orbit coupling, which would split At 6p and Cs 5p.", "The remaining notes are on the crystal's structure and ground state.", "Nearly all the compounds of At from which the hull is built are copies of like elements' compounds, so a missing competing phase is likelier than usual.", "Few compounds of Pa have been made, so a missing competing phase is likelier than usual.", "Spin–orbit coupling, left out unless a result names it, is strong in At. In our r²SCAN tests it raised four astatides' formation energies by 0.2 eV per At atom, lowered KAtF₄'s by as much, and narrowed the astatides' gaps by up to 0.9 eV."], "caution": "The crystal's structure or ground state is in some doubt; see the notes after the results.", "structure": {"cell": {"a": 11.584, "c": 10.491}, "sites": [["Cs", "3a", 0, 0, 0], ["Pa", "3b", 0, 0, 0.5], ["At", "18h", 0.1235, 0.8765, 0.6658]], "relaxed_in": "r²SCAN+rVV10", "starting_structure": "a guess, made by putting other elements into another crystal's structure, with its cell estimated from like compounds, by learned potentials and a fit to DFT's volumes"}, "values": {"filled_shells": {"Cs 5p": {"electrons_per_atom": 6.0, "centre_eV": -8.58, "lower_mark_eV": -8.6, "upper_mark_eV": -8.5}, "Pa 6d": {"electrons_per_atom": 2.8, "centre_eV": -3.31, "lower_mark_eV": -12.2, "upper_mark_eV": -1.7}, "Pa 5f": {"electrons_per_atom": 1.7, "centre_eV": -1.29, "lower_mark_eV": -2.0, "upper_mark_eV": -0.8}, "At 6p": {"electrons_per_atom": 5.1, "centre_eV": -1.86, "lower_mark_eV": -3.1, "upper_mark_eV": -0.8}}, "shares_within_0.3_eV_of_the_valence_band_top_percent": {"At 6p": 97, "Pa 5f": 3}, "shares_within_0.3_eV_of_the_conduction_band_bottom_percent": {"Pa 5f": 93, "At 6p": 6, "the rest": 1}, "shares_of_the_highest_filled_state_percent": {"At 6p": 100}, "shares_of_the_lowest_empty_state_percent": {"Pa 5f": 100}}, "ground_state": {"method": "r²SCAN+rVV10", "program": "our DFT code", "energy_above_hull_meV_per_atom": 2, "magnetic_order": "none"}, "notes_on_the_results": {"notes": ["The highest energy at which Cs 5p holds most of the states is −8.52 eV, and the next band begins 4.65 eV above that.", "The remaining notes are on the crystal's structure and ground state.", "The crystal's relaxation began in space group C2/m with 8 atoms in the primitive cell, and ended within 0.03 Å of the higher symmetry of space group R-3m.", "At its size, the gap in r²SCAN+rVV10 is typically 20 to 40% too narrow, by our tests, and can be under half the real one."]}, "run_times": {"this_property": ["Our DFT code, r²SCAN+rVV10 single point with density of states (8 atoms, 4×4×4 k-mesh, 8×8×8 k-mesh for the density of states): 58 s on 16 vCPUs (Intel Xeon)."]}}